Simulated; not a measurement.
{"formula": "Ni6GeS2", "space_group": "I4mm", "property": "magnetic ground state among collinear orders", "method": {"name": "r²SCAN", "program": "dft", "known_error": "On metals of V to Ni other than oxides and halides in our tests, it told rightly whether a magnet has a net moment or is an antiferromagnet in 82 of 96, made strong magnets' net moments 14% too large on average, and gave moments to 13 of 22 that have no magnetic order. Its competing phases and elements may have used any of our builds. Put on one zero, their energies agreed within 0.13 meV per atom in nine of ten, but about one magnetic run in fifty ended in another state."}, "notes": ["The moments are spins alone, and a site's is that within a sphere whose radius is about 0.4 of its atom's shortest bond.", "A label such as Ni1 counts that element's sites, in the structure's order.", "The polarisation is averaged over about 0.1 eV.", "Moments that are too large can reverse the polarisation's sign, as they do in iron.", "In our tests r²SCAN made most magnetic metals' net moments too large, a few by over half. A weak moment can be several times too large, and even a large one may not be real."], "caution": "Some of these results are doubtful; see the notes after them.", "structure": {"cell": {"a": 3.517, "c": 17.839}, "sites": [["Ni", "2a", 0, 0, 0], ["Ni", "2a", 0, 0, 0.2916], ["Ni", "4b", 0, 0.5, 0.1002], ["Ni", "4b", 0, 0.5, 0.3988], ["Ge", "2a", 0, 0, 0.4981], ["S", "2a", 0, 0, 0.173], ["S", "2a", 0, 0, 0.8186]], "relaxed_in": "r²SCAN", "starting_structure": "a guess, made by putting other elements into a structure that a learned potential had relaxed, and scaling its cell"}, "values": {"magnetic_order": "ferrimagnetic", "kind_of_order_is_decided_in_this_method": false, "net_moment_μB_per_formula_unit": 0.17, "magnetisation_T": 0.018, "site_moments_μB": {"Ni1": -0.03, "Ni2": [0.36, -0.3], "Ni3": 0.15, "Ni4": -0.06}, "spin_polarisation_at_fermi_level_percent": 26, "list_of_orders": [{"order": "spins opposed in half of the Ni2–Ni2 pairs at 3.52 Å, half of the Ni2–Ni3 pairs at 3.84 Å and all of the Ni2–Ni2 pairs at 4.97 Å", "energy_meV_per_magnetic_atom": -3.5}, {"order": "parallel spins on Ni3 with Ni4 opposed", "energy_meV_per_magnetic_atom": 0}, {"order": "no moments", "energy_meV_per_magnetic_atom": 3.9}]}, "ground_state": {"method": "r²SCAN", "program": "dft", "energy_above_hull_meV_per_atom": 42}, "notes_on_the_results": {"notes": ["By their coarse meshes of k-points, the list's energies can be several meV off.", "The magnetic order is undecided, since the lowest states are too close to rank with confidence. The values are for one of them. Spins are opposed in half of the Ni2–Ni2 pairs at 3.52 Å and in all at 4.97 Å. The pairs that S bridges at over 140° are Ni–S–Ni at 4.97 Å (158°), all opposed. DFT often gives a metal weak moments that the real one lacks, so this one's may not be real.", "This is the lowest state found from eight collinear starts. The list's distances and energies, per magnetic atom, are from rougher runs with fewer k-points, on the structure relaxed from parallel spins. The order that ends lowest has half of Ni2–Ni2 at 3.52 Å, 3/4 of Ni2–Ni3 at 3.84 Å and all of Ni2–Ni2 at 4.97 Å opposed. With the full k-points, and relaxed only where that promised a gain, this state lies 3.9 meV per magnetic atom below parallel spins. Relaxing this order promised next to no gain, so its structure is the one to which the parallel start relaxed. The atoms that count as magnetic here are 1/6 of the Ni."]}}